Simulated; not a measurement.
{"property": "structure and energy of a dislocation's core", "host": "GaP", "host_structure": "zinc-blende", "dislocation": "Frank partial of vacancy type", "burgers_vector": "1/3⟨111⟩, 3.15 Å long", "line": "⟨110⟩", "fault_plane": "{111}", "form": "a bonding that the learned potential proposed, split or spread over 7 Å", "series": "The Frank partial of vacancy type by host and by form, and the dislocations of GaP.", "cell": "A periodic cell of 308 atoms, 7.7 Å long along the line, has two straight dislocations of opposite sign, joined by a ribbon of intrinsic stacking fault. Each lies 17 Å from the nearest other, and the cell was strained to cancel its mean stress, except along the line. The two cores are chemically unlike, and can carry opposite charges, which shifts each one's electrostatic potential.", "method": "Plane-wave PAW DFT, at 0 K, with no vibrations or spin–orbit coupling. Every run has a cutoff of 330 eV (the middle of its fade, and below the program's default for many elements) and Gaussian smearing of 0.01 eV. r²SCAN relaxed the structures, at its own lattice. The values in HSE06 and a dielectric-dependent r²SCAN hybrid (10.7% exact exchange, which is 1/ε∞ in r²SCAN) are single points on those. Each supercell's energy follows the DFT code's search for lower electronic states, magnetic ones included. Forces are under 0.005 eV/Å on a 1×1×2 k-mesh that is shifted by a quarter step. The final energies and bands are on Γ-centred meshes, of 1×1×6 in r²SCAN, and 1×1×4 in HSE06 and the dielectric-dependent r²SCAN hybrid.", "search": "Classical potentials, fitted to other crystals of this sort or to this one, relaxed 7346 starts from elasticity, some after heating. DFT relaxed 3 of their low or well-known forms. The learned potential PET-MAD then relaxed 480 random leaps from the lowest, and DFT relaxed 3 of its other forms. Only neutral, stoichiometric cells of this period were tried.", "definition": "Energies are for each Å of one dislocation, as the mean of the two. The excess is over the same atoms in the perfect crystal, and depends on this cell. The core's energy is that less the array's anisotropic elastic energy and the fault's, such that a lone dipole of width d along x has 2 E_core + 2 K ln(d/b) + γd. So it depends on the choice of b as the core's radius. The excess volume is the cell's over the crystal's for the same atoms, at the crystal's length along the line. Forms are compared by the core's energy, with r²SCAN's elastic and fault energies in every method.", "known_errors": "This kind of calculation missed its check against measurements. Only 4 of 11 HSE06 level depths were within a factor of 1.5 (median error 61%), and those of partials in CdTe, ZnSe and GaN, which charge each other in these cells, were 680–850% too deep. r²SCAN matched 9 of 11 imaged forms, no better than guessing, missing AlN's edge and GaN's mixed core. Two spacings in CdTe were 1% and 11% too wide. Energies and bond lengths are unchecked. For the lowest forms of 12 partials and Lomer dislocations, a cell with 1.8 times the atoms changed the core's energy by 0.005 eV/Å (2%) on average, and the array's HSE06 gap by 0.05 eV (5%). Split and metallic cores can change several times as much. In 19 random cases, twice as many leaps from another seed found a lower form twice, by up to 0.015 eV/Å (4%), and once missed the first search's, by 0.07 eV/Å (12%). In 58 tests of r²SCAN, PBEsol and RPBE on small cells, these settings gave forces within 0.5% of those at 600 eV with the default cores.", "doubts": ["Some of these results are doubtful; see the notes after them."], "excess_energy_eV_per_ang": {"r²SCAN": 1.035, "HSE06": 1.023, "dielectric-dependent r²SCAN hybrid": 1.067}, "agreement": "They span 0.044 eV/Å, or 4% of their mean size.", "in_r²SCAN": {"core_energy_eV_per_ang": 0.78, "elastic_energy_eV_per_ang": 0.223, "prefactor_K_eV_per_ang": 0.384, "fault_energy_mJ_per_m2": 47, "excess_volume_ang3_per_ang": 2.9, "crystal": {"lattice_ang": {"a": 5.452}, "stiffness_GPa": {"C11": 142, "C12": 61, "C44": 73}}}, "forms": {"energy_over_r²SCAN's_lowest_form_eV_per_ang": {"a bonding that the learned potential proposed, split or spread over 7 Å": {"r²SCAN": 0.0, "HSE06": 0.0, "dielectric-dependent r²SCAN hybrid": 0.0}, "a bonding that a classical potential proposed, split or spread over 7 Å": {"r²SCAN": 0.055, "HSE06": 0.058, "dielectric-dependent r²SCAN hybrid": 0.057}, "5/7 ring, with every atom fourfold (rings as seen along the line)": {"r²SCAN": 0.176, "HSE06": 0.2, "dielectric-dependent r²SCAN hybrid": 0.194}}, "agreement": "No method puts another form more than 0.005 eV/Å below r²SCAN's lowest.", "caution": "Some of these results are doubtful; see the notes after them.", "notes_on_the_results": {"caution": ["The forms' two cores ended from 21 to 24 Å apart along x. The elastic term makes up for that only roughly: one 60° core of Si differed by 0.06 eV/Å (18%) between 17 and 21 Å."]}}, "Kohn_Sham_levels": {"about": "In eV above the perfect crystal's valence edge, as the potential at the atoms farthest from the cores places it, and at the mesh's k-points. Each lowest_empty_level includes any fall that r²SCAN finds on a mesh with 3×3 points across the line, which catches valleys away from Γ. They include the shifts from the array's strain and its fault. Where has_gap is false, bands overlap or are partly filled. bands has up to four filled and four empty ones that reach into the gap (in a magnetic cell each is one spin's), each as its lowest and highest level, its filling, and at its end nearest mid-gap its shares within 2.3 bonds of the Ga core and the P core (where an even spread gives 0.11).", "r²SCAN": {"crystal's_gap": 1.85, "highest_filled_level": 0.23, "lowest_empty_level": 1.3, "has_gap": true}, "HSE06": {"crystal's_gap": 2.23, "highest_filled_level": 0.27, "lowest_empty_level": 1.75, "has_gap": true, "bands": [[-0.09, 0.07, 1.0, 0.09, 0.08], [0.17, 0.27, 1.0, 0.0, 0.83], [1.76, 1.99, 0.0, 0.15, 0.16], [1.82, 2.27, 0.0, 0.76, 0.01], [2.01, 2.33, 0.0, 0.11, 0.46], [2.07, 2.34, 0.0, 0.03, 0.49]]}, "dielectric-dependent r²SCAN hybrid": {"crystal's_gap": 2.35, "highest_filled_level": 0.26, "lowest_empty_level": 1.82, "has_gap": true}}, "structure_in_r²SCAN": {"about": "z is along the line, and y normal to {111}. The atoms nearest to a core are given as element, x, y and z in Å from its middle, and Löwdin charge in e (less the cell's mean). Atoms count as bonded within 1.2 times the crystal's bond, and like ones that share no unlike neighbour within 1.22 times their covalent radii's sum and 1.4 bonds (1.5 if both lack a neighbour). A core is named after the element of most of its oddly bonded atoms.", "cell_ang": [[20.57, -20.4, -2.06], [19.39, 20.4, 1.97], [0.0, 0.0, 7.71]], "Ga core": {"period_ang": 7.71, "in_7.71_ang_of_line": {"rings_of_3_4_5_or_7_atoms": {"5": 5, "7": 5}, "atoms_without_their_four_usual_neighbours": {"Ga bonded to 1 Ga and 2 P": 2, "Ga bonded to 1 Ga and 3 P": 4}}, "shortest_and_longest_bonds_ang": {"Ga–P": [2.3, 2.51], "Ga–Ga": [2.45, 2.5]}, "least_and_greatest_bond_angle_deg": [90, 145], "least_and_greatest_Voronoi_volume_percent_over_the_crystal's": [-7.0, 20.0], "electron's_potential_energy_around_it_over_the_far_atoms'_eV": 0.05, "atoms": ["Ga -1.07 -0.01 6.54 0.15", "Ga -1.10 0.00 2.72 0.15", "Ga -0.12 -1.99 7.62 0.00", "Ga -0.12 -2.00 3.77 -0.01", "P -0.69 2.15 2.06 -0.08", "P -0.68 2.16 5.89 -0.09", "P 1.17 -2.48 1.83 -0.09", "P 1.18 -2.49 5.68 -0.09", "Ga 1.54 2.63 5.18 0.00", "Ga 1.53 2.64 2.69 0.00", "P -3.22 -0.50 5.81 -0.11", "P -3.23 -0.50 1.96 -0.11", "Ga -1.76 3.03 0.11 0.11", "Ga -1.83 3.01 3.97 0.11", "Ga 3.32 -1.24 1.91 0.13", "Ga 3.32 -1.25 5.75 0.13", "P 3.41 1.26 1.96 -0.13", "P 3.43 1.25 5.81 -0.12", "P -2.07 -3.38 0.01 -0.11", "P -2.07 -3.38 3.86 -0.11", "Ga -3.24 -2.80 5.80 0.09", "Ga -4.28 0.27 0.03 0.09", "Ga -3.25 -2.80 1.94 0.09", "Ga -4.29 0.27 3.89 0.09"]}, "P core": {"period_ang": 7.71, "in_7.71_ang_of_line": {"rings_of_3_4_5_or_7_atoms": {"5": 6, "7": 3}, "atoms_without_their_four_usual_neighbours": {"P bonded to 2 Ga and 1 P": 1, "P bonded to 2 Ga and 2 P": 1, "P bonded to 3 Ga": 1, "P bonded to 3 Ga and 1 P": 3}}, "shortest_and_longest_bonds_ang": {"Ga–P": [2.28, 2.52], "P–P": [2.21, 2.28]}, "least_and_greatest_bond_angle_deg": [83, 146], "least_and_greatest_Voronoi_volume_percent_over_the_crystal's": [-7.7, 19.6], "electron's_potential_energy_around_it_over_the_far_atoms'_eV": 0.02, "atoms": ["P 1.04 -0.10 2.57 0.09", "P 1.05 -0.24 0.37 -0.09", "P 0.23 1.59 5.81 -0.22", "P 0.14 1.91 2.16 0.05", "Ga -0.95 2.17 0.01 0.13", "Ga 0.75 -2.27 3.74 0.11", "Ga 0.92 -2.45 7.53 0.07", "Ga -1.07 2.41 4.09 0.09", "P -1.42 -2.79 4.58 0.01", "P -1.38 -2.82 6.86 -0.01", "Ga 3.23 0.32 3.59 0.07", "Ga 3.28 0.27 7.64 0.08", "P -3.15 0.99 0.02 -0.12", "P -3.18 1.04 3.90 -0.12", "Ga -3.36 -1.47 7.59 0.13", "Ga -3.40 -1.45 3.94 0.13", "Ga 2.05 3.09 5.79 0.09", "P 1.96 -3.20 5.59 -0.10", "P 1.81 -3.30 1.84 -0.09", "Ga 2.17 3.20 1.95 0.09", "P 3.29 2.57 7.71 -0.10", "P 3.31 2.60 3.87 -0.10", "P 4.21 -0.44 5.61 -0.08", "P 4.43 -0.48 1.79 -0.10"]}}, "notes_on_the_results": {"doubts": ["A core is split or spread over 7 Å, so its parts lie nearer to the other dislocation than its middle does, and its energy depends on this cell more than a compact one's."]}, "run_times": ["r²SCAN relaxations of a clean dipole's atoms and cell, in the DFT code, 3 runs (308 to 312 atoms): 1,053 to 1,619 s each on 16 vCPUs (AMD EPYC).", "r²SCAN band edges of a clean dipole, in the DFT code, 2 runs (308 atoms): 99 to 128 s each on 16 vCPUs (AMD EPYC).", "r²SCAN band edges of a clean dipole, in the DFT code (308 atoms): 38 s on one H200.", "r²SCAN single point of a clean dipole, with a search for lower electronic states, in the DFT code (308 atoms): 25 s on one H200.", "HSE06 single point of a clean dipole, with a search for lower electronic states, in the DFT code (308 atoms): 49 s on one H200.", "dielectric-dependent r²SCAN hybrid single point of a clean dipole, with a search for lower electronic states, in the DFT code (308 atoms): 74 s on one H100.", "r²SCAN relaxations of the stacking fault alone, in the DFT code (12 atoms): 72 s on 8 vCPUs (AMD EPYC).", "a search for other forms of the cores, with the learned potential PET-MAD, 3 runs (308 to 312 atoms): 365 to 377 s each on 16 vCPUs (Intel Xeon).", "r²SCAN single point of the perfect supercell, with a search for lower electronic states, in the DFT code (336 atoms): 23 s on one H200.", "HSE06 single point of the perfect supercell, with a search for lower electronic states, in the DFT code (336 atoms): 47 s on one H200.", "dielectric-dependent r²SCAN hybrid single point of the perfect supercell, with a search for lower electronic states, in the DFT code (336 atoms): 74 s on one H100.", "r²SCAN relaxations of a clean dipole's atoms and cell, in the DFT code, which lacked memory, which ended unfinished: 896 s on 16 vCPUs (AMD EPYC).", "r²SCAN relaxations of a clean dipole's atoms and cell, in the DFT code (308 atoms): 434 s on 32 vCPUs (AMD EPYC)."]}